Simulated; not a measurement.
{"subject": "Diffusion of the Si interstitial along the coincidence interface of tetragonal MoSi2(110) with two sheets of graphene", "series": ["Interstitials diffusing along the coincidence interface of tetragonal MoSi2(110) with two sheets of graphene, in which the moving element changes", "Diffusion of the Si interstitial along interfaces of MoSi2 (C11b), in which the liner or cap changes"], "method": "Plane-wave PAW r²SCAN+rVV10, at a cutoff of 450 eV, with no spin–orbit coupling, zero-point energy, tunnelling or entropy. The periodic cell has 124 sites and one defect, 9.0 Å from its images. Its size is fixed, as are the atoms at its second interface, 14.6 Å away through the MoSi2 and 6.7 Å on the other side. The sheets were kept from sliding as a whole. The perfect crystal's cell has 81 sites, and meshes that are about as dense. The perfect crystal's lowest form was also relaxed in r²SCAN in a cell of 432 sites. That changes its lowest energy by -0.67 eV in r²SCAN, -0.50 eV in RPBE and -0.50 eV in rev-vdW-DF2, and the segregation energies count from there. r²SCAN+rVV10 takes r²SCAN's change. RPBE+D4 takes RPBE's change. The perfect crystal's barriers are still the smaller cell's. A learned potential proposed the defect's forms and the hops between them, some of several atoms at once, from 4.5 Å into the MoSi2, where heights are negative, to 1.0 Å beyond the interface. An optimiser of ours then relaxed on r²SCAN+rVV10's forces the forms that might be lowest, and the forms and saddles of the lowest routes, aiming at 0.03 eV/Å, on 6 k-points and with a Gaussian smearing of 0.25 eV. Those runs had no spin. Hops in which atoms pass from site to site in a ring round the cell, or that take an antisite about half its width from the rest of the defect, were left out. Each relaxed hop was traced from end to end, in steps that move no atom by more than about 1 Å, so a short one may have no points but its ends and its top. No frequencies were calculated. Each energy is a single point on 36 k-points, with a search for lower electronic states, extrapolated from a smearing of 0.15 eV. There the program solves a few k-points and interpolates to the rest, and the search's trials take a coarser mesh. The other methods are such single points on r²SCAN+rVV10's deciding structures, on 36 k-points, scaled to their own volume of MoSi2: rev-vdW-DF2 (390 eV, lengths × 1.0065) and RPBE+D4 (390 eV, lengths × 0.9919). Lengths, charges and moments are r²SCAN+rVV10's. A route is a chain of hops that carries the defect on without end, at least partly along the named direction, and its migration barrier is its highest point over that defect's lowest form. Forms with Si on the other element's site, beside an extra atom of that, were sought too, and a barrier counts from one if it's lowest. Hops to them weren't sought systematically, though any that turned up count, and that atom wasn't followed away. The clean interface has the crystal's composition, and a strongly bound defect may mean that a real one doesn't. Each migration barrier counts from the lowest state in its own cell, so where the interface binds the mover it can have a higher one than the crystal and still carry more.", "known_errors": "In random cases without a gap, a second search, twice as hard and on another potential, changed the easiest direction's value by 0.03 eV on average (2% of the mean value), and by over 0.1 eV in 4 of 32, and the other direction's by 0.02 eV on average (1% of the mean value), and by over 0.1 eV in 3 of 32. In tests, mostly of metals' grain boundaries, a new search in a cell of about twice the area changed the easiest direction's value by 0.15 eV on average (8% of the mean value), and by over 0.1 eV in 7 of 12, and the other direction's by 0.13 eV on average (6% of the mean value), and by over 0.1 eV in 3 of 11. One ordered boundary or interface at 0 K isn't a real one, which is more disordered and has many routes. In MoSi2 and WSi2 a defect's energy can converge slowly with the cell's size. So a weak binding's sign may differ at a lower coverage. ", "lab_check": "This sort missed its lab check, of activation energies along wires' interfaces. Differences between liners or caps were off by 0.39 eV, or 128% of their measured size. Real liners and caps are often amorphous, and ours are crystals.", "clean_interface": {"method": "r²SCAN+rVV10", "surface_cells_of_wire_and_partner": [4, 13], "angle_between_their_shortest_lattice_vectors_deg": 13.9, "wire_strain_percent": 0, "partner_principal_strains_percent": [2.1, 1.8], "wire_thickness_A": 14.6, "partner_thickness_A": 6.7, "wire_atoms_in_a_full_layer": 12, "wire_atoms_added_at_the_interface": 0, "wires_outer_layers": [{"atoms": 12, "spacing_from_the_partners_first_layer_A": 3.38}], "pairs_across_the_interface": {"Mo-C": {"shortest_A": 3.4}, "Si-C": {"shortest_A": 3.37}}, "work_of_separation_J_m2": 0.48, "work_of_parting_one_layer_within_the_wire_J_m2": 4.67, "found_by": "learned potentials' searches over translations and the number of the wire's formula units, with the lowest forms relaxed in r²SCAN+rVV10. The orientation and termination were chosen, and the interface was kept sharp."}, "doubts": ["Some of these results are doubtful; see the notes after them."], "in_the_perfect_crystal": [{"defect": "the Si interstitial", "searched": {"PET-MAD": {"starts": 91, "forms": 2, "paths": 97}, "r²SCAN+rVV10": {"forms": 1, "paths": 1, "further_tops_looked_at": 2}}, "forms": [{"form": "A", "atoms_between_sites": ["Si"], "Si_atom_farthest_off_a_site": {"neighbours_A": {"Si": [2.18, 2.18, 2.18, 2.18], "Mo": [2.52, 2.52, 2.52, 2.52]}, "next_atom_beyond_those_A": 3.62, "Voronoi_volume_A3": 10.5, "from_the_nearest_Si_site_A": 1.73}, "host_atoms_well_off_their_sites": 1, "over_the_lowest_form_eV": {"r²SCAN+rVV10": 0.0}}], "main_hops": [{"hop": 1, "between_forms": ["A", "A"], "atoms_that_move_A": [["Si", 1.35], ["Si", 1.35]], "Si_at_the_top": {"neighbours_A": {"Si": [2.23, 2.23, 2.24, 2.32], "Mo": [2.4, 2.4, 2.51]}, "next_atom_beyond_those_A": 3.04, "Voronoi_volume_A3": 11.6}, "top_over_its_two_ends_eV": {"r²SCAN+rVV10": [0.43, 0.43]}, "top_over_the_lowest_form_eV": {"r²SCAN+rVV10": 0.43}}], "lowest_route_in_any_direction": {"hops_in_a_repeat": 1, "repeat_A": 3.2, "highest_hop": 1, "migration_barrier_eV": {"r²SCAN+rVV10": 0.43, "rev-vdW-DF2": 0.37, "RPBE+D4": 0.46}}}], "at_the_interface": [{"defect": "the Si interstitial", "searched": {"PET-MAD": {"starts": 364, "forms": 34, "paths": 281}, "r²SCAN+rVV10": {"forms": 11, "paths": 4, "further_tops_looked_at": 11}}, "forms": [{"form": "A", "atoms_between_sites": ["Si"], "Si_atom_farthest_off_a_site": {"height_A": -0.22, "neighbours_A": {"C": [2.03], "Si": [2.2, 2.2]}, "next_atom_beyond_those_A": 2.55, "Voronoi_volume_A3": 14.8, "from_the_nearest_Si_site_A": 1.91}, "host_atoms_well_off_their_sites": 1, "over_the_lowest_form_eV": {"r²SCAN+rVV10": 0.0}}, {"form": "B", "atoms_between_sites": ["Si"], "Si_atom_farthest_off_a_site": {"height_A": -0.29, "neighbours_A": {"Si": [2.2, 2.2], "C": [2.28, 2.41], "Mo": [2.62, 2.68]}, "next_atom_beyond_those_A": 2.78, "Voronoi_volume_A3": 15.1, "from_the_nearest_Si_site_A": 1.91}, "host_atoms_well_off_their_sites": 1, "over_the_lowest_form_eV": {"r²SCAN+rVV10": 0.04}}, {"form": "C", "atoms_between_sites": ["Si"], "Si_atom_farthest_off_a_site": {"height_A": -0.28, "neighbours_A": {"Si": [2.19, 2.2], "C": [2.23]}, "next_atom_beyond_those_A": 2.53, "Voronoi_volume_A3": 15.2, "from_the_nearest_Si_site_A": 1.91}, "host_atoms_well_off_their_sites": 1, "over_the_lowest_form_eV": {"r²SCAN+rVV10": 0.07}}, {"form": "D", "atoms_between_sites": ["Si"], "Si_atom_farthest_off_a_site": {"height_A": -0.29, "neighbours_A": {"Si": [2.19, 2.2], "C": [2.25]}, "next_atom_beyond_those_A": 2.53, "Voronoi_volume_A3": 15.3, "from_the_nearest_Si_site_A": 1.87}, "host_atoms_well_off_their_sites": 1, "over_the_lowest_form_eV": {"r²SCAN+rVV10": 0.1}}, {"form": "E", "atoms_between_sites": ["Si"], "Si_atom_farthest_off_a_site": {"height_A": -0.3, "neighbours_A": {"Si": [2.2, 2.2], "C": [2.32, 2.5, 2.73], "Mo": [2.62, 2.68]}, "next_atom_beyond_those_A": 2.98, "Voronoi_volume_A3": 15.5, "from_the_nearest_Si_site_A": 1.9}, "host_atoms_well_off_their_sites": 1, "over_the_lowest_form_eV": {"r²SCAN+rVV10": 0.13}}, {"form": "F", "atoms_between_sites": ["Si"], "Si_atom_farthest_off_a_site": {"height_A": -0.21, "neighbours_A": {"C": [2.11, 2.37, 2.63], "Si": [2.2, 2.23], "Mo": [2.55]}, "next_atom_beyond_those_A": 2.81, "Voronoi_volume_A3": 14.7, "from_the_nearest_Si_site_A": 1.92}, "host_atoms_well_off_their_sites": 1, "over_the_lowest_form_eV": {"r²SCAN+rVV10": 0.16}}, {"form": "G", "atoms_between_sites": ["Si"], "Si_atom_farthest_off_a_site": {"height_A": -0.22, "neighbours_A": {"C": [2.13, 2.41, 2.58], "Si": [2.22, 2.22], "Mo": [2.56]}, "next_atom_beyond_those_A": 2.85, "Voronoi_volume_A3": 14.9, "from_the_nearest_Si_site_A": 1.93}, "host_atoms_well_off_their_sites": 1, "over_the_lowest_form_eV": {"r²SCAN+rVV10": 0.24}}, {"form": "H", "atoms_between_sites": ["Si"], "Si_atom_farthest_off_a_site": {"height_A": -0.22, "neighbours_A": {"C": [2.12], "Si": [2.19, 2.23]}, "next_atom_beyond_those_A": 2.45, "Voronoi_volume_A3": 14.9, "from_the_nearest_Si_site_A": 1.85}, "host_atoms_well_off_their_sites": 1, "over_the_lowest_form_eV": {"r²SCAN+rVV10": 0.26}}], "main_hops": [{"hop": 1, "between_forms": ["A", "B"], "atoms_that_move_A": [["Si", 2.17]], "Si_at_the_top": {"height_A": -0.24, "neighbours_A": {"C": [2.14, 2.45, 2.54], "Si": [2.18, 2.68, 2.69], "Mo": [2.36]}, "next_atom_beyond_those_A": 2.87, "Voronoi_volume_A3": 14.8, "Bader_charge_e": 0.01}, "top_over_its_two_ends_eV": {"r²SCAN+rVV10": [0.9, 0.85]}, "top_over_the_lowest_form_eV": {"r²SCAN+rVV10": 0.9}}, {"hop": 2, "between_forms": ["A", "D"], "atoms_that_move_A": [["Si", 2.34]], "Si_at_the_top": {"height_A": -0.13, "neighbours_A": {"C": [2.13, 2.33, 2.49], "Si": [2.22, 2.69], "Mo": [2.31]}, "next_atom_beyond_those_A": 2.76, "Voronoi_volume_A3": 14.7, "Bader_charge_e": 0.12}, "top_over_its_two_ends_eV": {"r²SCAN+rVV10": [0.92, 0.82]}, "top_over_the_lowest_form_eV": {"r²SCAN+rVV10": 0.92}}, {"hop": 3, "between_forms": ["H", "D"], "atoms_that_move_A": [["Si", 2.42]], "Si_at_the_top": {"height_A": -0.15, "neighbours_A": {"C": [2.13, 2.33], "Si": [2.22], "Mo": [2.29]}, "next_atom_beyond_those_A": 2.6, "Voronoi_volume_A3": 14.8, "Bader_charge_e": 0.15}, "top_over_its_two_ends_eV": {"r²SCAN+rVV10": [0.77, 0.94]}, "top_over_the_lowest_form_eV": {"r²SCAN+rVV10": 1.03}}, {"hop": 4, "between_forms": ["H", "B"], "atoms_that_move_A": [["Si", 2.1]], "Si_at_the_top": {"height_A": -0.24, "neighbours_A": {"Si": [2.18, 2.65, 2.7], "C": [2.27, 2.42, 2.58], "Mo": [2.36]}, "next_atom_beyond_those_A": 2.84, "Voronoi_volume_A3": 15.0, "Bader_charge_e": -0.1}, "top_over_its_two_ends_eV": {"r²SCAN+rVV10": [0.79, 1.01]}, "top_over_the_lowest_form_eV": {"r²SCAN+rVV10": 1.05}}], "lowest_route_along_[-111]": {"hops_in_a_repeat": 4, "repeat_A": {"[-111]": 4.49, "the normal to [-111]": 7.82}, "highest_hop": 4, "migration_barrier_eV": {"r²SCAN+rVV10": 1.05, "rev-vdW-DF2": 0.89, "RPBE+D4": 1.06}}, "lowest_route_along_the_normal_to_[-111]": {"hops_in_a_repeat": 4, "repeat_A": {"[-111]": 4.49, "the normal to [-111]": 7.82}, "highest_hop": 4, "migration_barrier_eV": {"r²SCAN+rVV10": 1.05, "rev-vdW-DF2": 0.89, "RPBE+D4": 1.06}}}], "result": {"in the perfect crystal": {"migration_barrier_eV": {"r²SCAN+rVV10": 0.43, "rev-vdW-DF2": 0.37, "RPBE+D4": 0.46}}, "along [-111]": {"migration_barrier_eV": {"r²SCAN+rVV10": 1.05, "rev-vdW-DF2": 0.89, "RPBE+D4": 1.06}}, "along the normal to [-111]": {"migration_barrier_eV": {"r²SCAN+rVV10": 1.05, "rev-vdW-DF2": 0.89, "RPBE+D4": 1.06}}, "segregation_energy_eV_negative_if_bound": {"r²SCAN+rVV10": -4.09, "rev-vdW-DF2": -4.01, "RPBE+D4": -4.01}, "easiest_top_over_the_lowest_state_in_the_perfect_crystal_eV": {"r²SCAN+rVV10": -3.04, "rev-vdW-DF2": -3.13, "RPBE+D4": -2.95}, "easiest_direction_less_the_perfect_crystal_eV": {"r²SCAN+rVV10": 0.62, "rev-vdW-DF2": 0.51, "RPBE+D4": 0.6}, "agreement": "The methods agree on the sign. In r²SCAN+rVV10, rev-vdW-DF2 and RPBE+D4 the migration barrier is higher along the interface. They span 0.11 eV, or 18% of the largest.", "with_the_segregation_energy_counted": {"about": "That difference plus the segregation energy is the change in the activation energy of the flux that this defect carries, while it's dilute and in equilibrium with the perfect crystal. A strongly bound one soon fills its sites, and then gains less. Another defect may carry more.", "easiest_direction_less_the_perfect_crystal_eV": {"r²SCAN+rVV10": -3.47, "rev-vdW-DF2": -3.5, "RPBE+D4": -3.41}, "agreement": "The methods agree on the sign. In r²SCAN+rVV10, rev-vdW-DF2 and RPBE+D4 that flux has a lower activation energy along the interface. They span 0.09 eV, or 3% of the largest."}, "log10_rates": {"about": "The common logarithm of (kT/h) exp(−E/kT), per second, with that migration barrier as E. The prefactor is assumed, and entropies and correlation are left out, so it may be off by a few powers of ten. It's for a defect that is already there.", "at_100_C": {"easiest direction": {"r²SCAN+rVV10": -1.3, "rev-vdW-DF2": 0.9, "RPBE+D4": -1.4, "spread": 2.3}, "perfect crystal": {"r²SCAN+rVV10": 7.1, "rev-vdW-DF2": 7.9, "RPBE+D4": 6.7, "spread": 1.2}}, "at_400_C": {"easiest direction": {"r²SCAN+rVV10": 5.3, "rev-vdW-DF2": 6.5, "RPBE+D4": 5.2, "spread": 1.3}, "perfect crystal": {"r²SCAN+rVV10": 9.9, "rev-vdW-DF2": 10.4, "RPBE+D4": 9.7, "spread": 0.7}}}}, "structures": {"of": "the Si interstitial, at the interface, relaxed in r²SCAN+rVV10", "cell_A": [[9.0194, 0.0, 0.0], [4.4882, 7.8234, 0.0], [0.1431, -0.2157, 21.3268]], "interface_at_z_A": 10.66, "symbols": "Mo Mo Mo Mo C C C C C C C C C C C C C C C C C C C C C C C C C C Si Si Si Si Si Si Si Si Mo Mo Mo Mo Mo Mo Mo Mo Mo Mo Mo Mo Mo Mo Mo Mo Mo Mo Mo Mo C C C C C C C C C C C C C C C C C C C C C C C C C C Si Si Si Si Si Si Si Si Si Si Si Si Si Si Si Si Si Si Si Si Si Si Si Si Si Si Si Si Si Si Si Si Si Si Si Si Si Si Si Si Si", "lowest_form_A": [[5.04, 6.82, 19.1], [9.53, 6.83, 19.11], [2.79, 2.92, 19.11], [7.3, 2.9, 19.11], [2.66, 0.58, 15.69], [3.69, 1.58, 15.7], [3.34, 2.98, 15.72], [4.38, 3.99, 15.7], [4.03, 5.39, 15.7], [5.07, 6.4, 15.72], [5.08, 1.18, 15.7], [6.12, 2.18, 15.69], [5.77, 3.59, 15.69], [6.81, 4.59, 15.68], [6.46, 5.99, 15.69], [7.5, 7.0, 15.69], [7.51, 1.78, 15.69], [8.55, 2.78, 15.69], [8.2, 4.19, 15.68], [9.24, 5.19, 15.68], [8.88, 6.6, 15.71], [9.92, 7.6, 15.71], [9.94, 2.38, 15.69], [10.97, 3.39, 15.7], [10.62, 4.79, 15.68], [11.66, 5.79, 15.69], [11.31, 7.2, 15.7], [7.86, 0.38, 15.69], [0.23, -0.02, 15.7], [1.27, 0.98, 15.69], [2.82, 0.32, 19.05], [9.53, 1.59, 19.06], [7.34, 0.31, 19.06], [5.02, 1.59, 19.06], [5.07, 4.23, 19.06], [11.77, 5.51, 19.04], [9.58, 4.23, 19.07], [7.26, 5.5, 19.06], [6.17, 4.87, 21.3], [10.68, 4.87, 21.3], [3.92, 0.96, 21.3], [8.44, 0.95, 21.3], [7.16, 3.12, 2.21], [2.65, 3.13, 2.21], [9.41, 7.04, 2.21], [4.9, 7.04, 2.21], [8.3, 1.18, 4.46], [3.79, 1.17, 4.45], [10.54, 5.08, 4.45], [6.04, 5.07, 4.46], [4.9, 7.04, 6.66], [9.42, 7.03, 6.68], [2.66, 3.12, 6.68], [7.17, 3.12, 6.75], [6.04, 5.08, 8.94], [10.6, 5.11, 8.85], [3.74, 1.13, 8.84], [8.31, 1.19, 8.93], [2.68, 0.53, 12.47], [4.07, 0.13, 12.48], [3.36, 2.94, 12.51], [4.74, 2.54, 12.55], [4.05, 5.34, 12.51], [5.43, 4.94, 12.54], [5.1, 1.13, 12.51], [6.49, 0.72, 12.54], [5.76, 3.55, 12.59], [7.18, 3.13, 12.48], [6.48, 5.95, 12.49], [7.88, 5.55, 12.51], [7.54, 1.7, 12.57], [8.92, 1.32, 12.53], [8.24, 4.16, 12.54], [9.61, 3.74, 12.5], [8.91, 6.55, 12.49], [10.3, 6.15, 12.48], [9.96, 2.33, 12.5], [2.32, 1.93, 12.48], [10.65, 4.74, 12.48], [3.02, 4.34, 12.5], [11.33, 7.14, 12.5], [12.72, 6.74, 12.5], [0.25, -0.08, 12.5], [6.13, 7.34, 12.48], [8.43, 6.18, 21.27], [6.15, 7.46, 21.26], [3.93, 6.18, 21.26], [10.66, 7.47, 21.27], [6.19, 2.27, 21.27], [3.9, 3.56, 21.27], [1.68, 2.27, 21.27], [8.41, 3.55, 21.27], [9.42, 4.43, 2.21], [7.15, 5.73, 2.21], [4.91, 4.43, 2.21], [11.66, 5.73, 2.2], [7.18, 0.52, 2.21], [4.91, 1.82, 2.21], [2.66, 0.52, 2.2], [9.41, 1.82, 2.21], [1.54, 2.47, 4.46], [8.28, 3.77, 4.46], [6.06, 2.48, 4.46], [3.78, 3.78, 4.46], [3.78, 6.39, 4.46], [10.54, 7.68, 4.46], [8.29, 6.39, 4.46], [6.02, 7.68, 4.46], [2.66, 0.51, 6.7], [9.42, 1.81, 6.76], [7.2, 0.52, 6.76], [4.88, 1.8, 6.67], [4.93, 4.44, 6.76], [11.68, 5.74, 6.71], [9.47, 4.46, 6.67], [7.14, 5.72, 6.76], [8.34, 6.41, 8.97], [5.98, 7.66, 8.93], [12.86, 6.42, 8.95], [10.5, 7.64, 8.97], [5.86, 2.33, 8.87], [3.74, 3.75, 8.98], [1.6, 2.49, 8.98], [8.51, 3.86, 8.85], [7.15, 3.19, 10.45]], "top_of_the_easiest_route_A": [[5.04, 6.82, 19.1], [9.53, 6.83, 19.11], [2.79, 2.92, 19.11], [7.3, 2.9, 19.11], [2.66, 0.58, 15.69], [3.69, 1.58, 15.7], [3.34, 2.98, 15.72], [4.38, 3.99, 15.7], [4.03, 5.39, 15.7], [5.07, 6.4, 15.72], [5.08, 1.18, 15.7], [6.12, 2.18, 15.69], [5.77, 3.59, 15.69], [6.81, 4.59, 15.68], [6.46, 5.99, 15.69], [7.5, 7.0, 15.69], [7.51, 1.78, 15.69], [8.55, 2.78, 15.69], [8.2, 4.19, 15.68], [9.24, 5.19, 15.68], [8.88, 6.6, 15.71], [9.92, 7.6, 15.71], [9.94, 2.38, 15.69], [10.97, 3.39, 15.7], [10.62, 4.79, 15.68], [11.66, 5.79, 15.69], [11.31, 7.2, 15.7], [7.86, 0.38, 15.69], [0.23, -0.02, 15.7], [1.27, 0.98, 15.69], [2.82, 0.32, 19.05], [9.53, 1.59, 19.06], [7.34, 0.31, 19.06], [5.02, 1.59, 19.06], [5.07, 4.23, 19.06], [11.77, 5.51, 19.04], [9.58, 4.23, 19.07], [7.26, 5.5, 19.06], [6.15, 4.88, 21.3], [10.66, 4.88, 21.3], [3.91, 0.97, 21.3], [8.42, 0.96, 21.3], [7.13, 3.14, 2.2], [2.62, 3.14, 2.2], [9.37, 7.06, 2.2], [4.86, 7.06, 2.2], [8.25, 1.2, 4.45], [3.74, 1.19, 4.45], [10.49, 5.12, 4.44], [5.99, 5.11, 4.44], [4.84, 7.08, 6.67], [9.35, 7.08, 6.72], [2.6, 3.16, 6.65], [7.11, 3.16, 6.68], [5.95, 5.12, 8.86], [10.56, 5.03, 8.87], [3.72, 1.29, 8.87], [8.2, 1.22, 8.87], [2.67, 0.57, 12.5], [4.06, 0.18, 12.54], [3.36, 2.98, 12.5], [4.75, 2.57, 12.49], [4.05, 5.38, 12.51], [5.43, 4.98, 12.48], [5.1, 1.17, 12.52], [6.49, 0.77, 12.52], [5.79, 3.57, 12.49], [7.17, 3.17, 12.51], [6.47, 5.98, 12.5], [7.86, 5.57, 12.54], [7.52, 1.77, 12.49], [8.92, 1.37, 12.48], [8.21, 4.16, 12.56], [9.61, 3.77, 12.57], [8.91, 6.59, 12.57], [10.31, 6.18, 12.62], [9.95, 2.37, 12.51], [2.32, 1.97, 12.5], [10.65, 4.77, 12.6], [3.01, 4.38, 12.54], [11.34, 7.19, 12.56], [12.72, 6.78, 12.51], [0.25, -0.04, 12.49], [6.12, 7.39, 12.49], [8.42, 6.19, 21.27], [6.13, 7.48, 21.26], [3.91, 6.19, 21.26], [10.64, 7.48, 21.26], [6.18, 2.28, 21.26], [3.89, 3.57, 21.26], [1.66, 2.28, 21.26], [8.4, 3.56, 21.27], [9.39, 4.45, 2.21], [7.12, 5.75, 2.21], [4.88, 4.45, 2.2], [11.63, 5.75, 2.21], [7.14, 0.54, 2.21], [4.87, 1.84, 2.21], [2.64, 0.54, 2.21], [9.38, 1.84, 2.21], [1.49, 2.51, 4.45], [8.24, 3.8, 4.46], [6.0, 2.5, 4.46], [3.73, 3.8, 4.44], [3.73, 6.42, 4.45], [10.48, 7.71, 4.46], [8.25, 6.42, 4.46], [5.97, 7.72, 4.45], [2.6, 0.59, 6.71], [9.35, 1.86, 6.71], [7.12, 0.56, 6.74], [4.85, 1.86, 6.72], [4.85, 4.47, 6.71], [11.61, 5.77, 6.69], [9.38, 4.47, 6.75], [7.07, 5.73, 6.68], [7.84, 6.72, 8.79], [5.78, 7.77, 9.01], [12.74, 6.43, 8.93], [10.43, 7.68, 9.04], [5.99, 2.54, 8.95], [3.72, 3.82, 8.9], [1.48, 2.51, 8.91], [8.21, 3.77, 8.99], [9.0, 5.86, 10.42]]}, "notes_on_the_results": {"doubts": ["For the Si interstitial, at the interface: in RPBE+D4, the program warns that its dispersion energy at its highest point along [-111] may not compare with other structures'.", "For the Si interstitial, at the interface: in RPBE+D4, the program warns that its dispersion energy at its highest point along the normal to [-111] may not compare with other structures'."]}, "run_times": ["r²SCAN+rVV10 stresses of the perfect crystal, for its lattice, in the DFT code (3 atoms): 45 s on 16 vCPUs (AMD EPYC).", "search for forms and paths on the learned potential PET-MAD (125 atoms): 2,809 s on 16 vCPUs (Intel Xeon).", "r²SCAN+rVV10 relaxations of forms, paths and saddles in the DFT code, 16 runs (82 to 125 atoms): 220 to 1,502 s each on 8 vCPUs (AMD EPYC, Intel Xeon).", "search for forms and paths on the learned potential PET-MAD, 7 runs (82 to 125 atoms): 2 to 609 s each on 8 vCPUs (AMD EPYC, Intel Xeon).", "r²SCAN+rVV10 single point, with a search for lower electronic states, in the DFT code, 16 runs (81 to 125 atoms): 287 to 1,202 s each on 8 vCPUs (AMD EPYC, Intel Xeon).", "rev-vdW-DF2 stresses of the perfect crystal, for its lattice, in the DFT code (3 atoms): 36 s on 16 vCPUs (Intel Xeon).", "rev-vdW-DF2 single point, with a search for lower electronic states, in the DFT code, 10 runs (81 to 125 atoms): 112 to 347 s each on 8 vCPUs (AMD EPYC, Intel Xeon).", "RPBE+D4 stresses of the perfect crystal, for its lattice, in the DFT code (3 atoms): 41 s on 16 vCPUs (AMD EPYC).", "RPBE+D4 single point, with a search for lower electronic states, in the DFT code, 8 runs (81 to 125 atoms): 179 to 599 s each on 8 vCPUs (AMD EPYC, Intel Xeon).", "r²SCAN relaxation (82 atoms): 74 s on 8 vCPUs (AMD EPYC).", "r²SCAN single point, with a search for lower electronic states, in the DFT code, 2 runs (81 to 82 atoms): 231 to 274 s each on 8 vCPUs (AMD EPYC).", "PBEsol stresses of the perfect crystal, for its lattice, in the DFT code (3 atoms): 20 s on 16 vCPUs (AMD EPYC).", "PBEsol single point, with a search for lower electronic states, in the DFT code, 2 runs (81 to 82 atoms): 78 to 96 s each on 8 vCPUs (AMD EPYC).", "RPBE stresses of the perfect crystal, for its lattice, in the DFT code (3 atoms): 19 s on 16 vCPUs (AMD EPYC).", "RPBE single point, with a search for lower electronic states, in the DFT code, 2 runs (81 to 82 atoms): 99 to 100 s each on 8 vCPUs (AMD EPYC).", "r²SCAN relaxation (433 atoms): 16 s on one H100.", "r²SCAN single point, with a search for lower electronic states, in the DFT code, 2 runs (432 to 433 atoms): 57 to 69 s each on one H100.", "PBEsol single point, with a search for lower electronic states, in the DFT code, 2 runs (432 to 433 atoms): 20 to 35 s each on one H100.", "RPBE single point, with a search for lower electronic states, in the DFT code, 2 runs (432 to 433 atoms): 19 to 32 s each on one H100.", "rev-vdW-DF2 single point, with a search for lower electronic states, in the DFT code, 2 runs (432 to 433 atoms): 23 to 34 s each on one H100."]}